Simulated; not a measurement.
{"property": "how strain changes a point defect's energies", "host": "zinc-blende GaSb", "formula": "GaSb", "defect": "Te on a site of Sb", "symbol": "Te_Sb", "method": "Plane-wave PAW DFT, in a supercell of 256 sites with one k-point away from Γ, Gaussian smearing of 0.01 eV and no symmetry, at 0 K and without vibrations, dispersion or spin–orbit coupling. Each charge starts from its own lowest site, structure and spin, which a search of many sites, rebonded shapes and random moves had found in r²SCAN and HSE06, without strain and with an older build. HSE06 relaxed the atoms to 0.005 eV/Å without strain, and to 0.01 at each strain of the series. DD-r²SCAN and r²SCAN each moved the atoms again, without strain. Each method has its own lattice and elastic constants, and its cutoff's middle is 390 eV in HSE06, 450 eV in DD-r²SCAN and 450 eV in r²SCAN. DD-r²SCAN is a dielectric-dependent global hybrid on r²SCAN, whose 6.5% of exact exchange is the inverse of r²SCAN's optical permittivity. Each relaxed cell was searched for lower electronic states. A strained one starts from the unstrained structure and magnetic order, so another form may come lower under strain. Dipoles come from the stress less the perfect supercell's, averaged over the defect's own symmetry. Charged formation energies have Kumagai and Oba's correction, with r²SCAN's static permittivity and its slope in the strain. Their dipoles take the band edge's own slope, in place of the program's estimated offset.", "known_error": "Against measurements, and as a share of their mean size, HSE06 missed the volumes of 12 dopants in Si, Ge, GaAs and diamond by 20% on average, the pressure shifts of 16 levels in Si, Ge, GaAs and InP by 19%, and the traceless dipoles of 6 defects in Si and diamond by 26%, with every clear sign right. Most of those levels' shifts are largely the band's own. No other host was checked, and so no oxide or nitride.", "definitions": "Strain and stress are positive in tension. The conventional cell's a lies along x and its b in the plane of x and y, and tensors are listed as xx, yy, zz, yz, xz and xy. The elastic dipole is minus the formation energy's slope in the strain, with the atoms' chemical potentials fixed. The relaxation volume is that energy's slope in the pressure, where 1 Å³ is 6.24 meV/GPa. It's the crystal's change of volume at a fixed number of sites. An atom's listed neighbours are only its nearest, and may leave out bonds that are over about a tenth longer. A charged defect's values depend on where its electrons go, and have the Fermi level tied to the valence band's top unless they name the conduction band. Where a strain splits either edge, dipoles and slopes take its mean, while the series takes the highest valence state and the lowest conduction one. Under biaxial strain the crystal is a film on the named plane with a free face, and under uniaxial stress a bar along the named direction with free sides, both by linear elasticity.", "notes": [], "host_crystal": {"space_group": "F-43m", "a_b_c_Å": {"HSE06": [6.141, 6.141, 6.141], "DD-r²SCAN": [6.122, 6.122, 6.122], "r²SCAN": [6.132, 6.132, 6.132]}, "volume_per_atom_Å3": {"HSE06": 28.94, "DD-r²SCAN": 28.68, "r²SCAN": 28.82}, "bulk_modulus_GPa": {"HSE06": 54, "DD-r²SCAN": 55, "r²SCAN": 54}, "elastic_constants_in_HSE06_GPa": {"C11": 87, "C12": 37, "C44": 44}, "band_gap_eV": {"HSE06": 0.73, "DD-r²SCAN": 0.73, "r²SCAN": 0.42}, "gap_under_pressure_meV_per_GPa": {"HSE06": 153.1, "DD-r²SCAN": 145.1, "r²SCAN": 141.1}, "dipole_to_add_per_unit_charge_for_the_conduction_band_in_HSE06_eV": [8.2, 8.2, 8.2, 0.0, 0.0, 0.0]}, "states": [{"charge": 1, "net_spin_μB": 0, "structure_in_HSE06": {"point_group_within_0.04_Å": "-43m", "in_words": "One Te has 4 Ga at 2.77 Å, and lies on a site of Sb, which in the perfect crystal has 4 neighbours at a mean 2.66 Å.", "nearest_atoms_Å": ["Te 0.00 0.00 0.00", "Ga 1.60 -1.60 -1.60", "Ga -1.60 1.60 -1.60", "Ga -1.60 -1.60 1.60", "Ga 1.60 1.60 1.60"]}, "Bader_charges_and_volumes_in_HSE06": "Te -0.61 e and 40.9 Å³; the perfect host's Ga +0.44 e and 20.6 Å³; the perfect host's Sb -0.44 e and 37.3 Å³", "elastic_dipole_eV": {"HSE06": [2.0, 2.0, 2.0, 0.0, 0.0, 0.0], "DD-r²SCAN": [2.2, 2.2, 2.2, 0.0, 0.0, 0.0], "r²SCAN": [2.2, 2.2, 2.2, 0.0, 0.0, 0.0]}, "relaxation_volume_Å3": {"HSE06": 6.1, "DD-r²SCAN": 6.3, "r²SCAN": 6.6}, "relaxation_volume_with_the_Fermi_level_at_the_conduction_band_Å3": {"HSE06": 30.6, "DD-r²SCAN": 29.6, "r²SCAN": 29.2}, "slopes_of_the_formation_energy": {"meV_per_%_of_biaxial_strain": {"(0 0 1)": {"HSE06": -24, "DD-r²SCAN": -25, "r²SCAN": -25}}, "meV_per_%_of_strain_under_uniaxial_stress": {"[1 1 0]": {"HSE06": -11, "DD-r²SCAN": -12, "r²SCAN": -12}}}}], "agreement_of_the_methods": "Each of the defect's volumes and slopes has 3 methods. Of the 4 that aren't close to zero, they agree on every sign, and their range is a median 7% of the largest size.", "series_in_HSE06": {"hydrostatic_pressure": {"volume_change_%": [-1.5, 0.0, 1.5], "pressure_GPa": [0.83, 0.0, -0.77], "band_gap_eV": [0.858, 0.734, 0.612], "charge_+1": {"change_in_formation_energy_meV": [31, 0, -30], "the_same_at_the_conduction_band_meV": [155, 0, -153], "mean_distance_from_Te_to_its_4_nearest_Ga_Å": [2.75, 2.766, 2.784]}}, "biaxial_strain_on_(0 0 1)": {"strain_%": [-2.0, -1.0, 0.0, 1.0, 2.0], "stress_GPa": [-2.0, -0.96, 0.0, 0.9, 1.73], "volume_change_per_unit_strain": 1.16, "band_gap_eV": [0.836, 0.788, 0.734, 0.565, 0.399], "rise_of_the_valence_top_beyond_its_mean_slope_meV": [84, 40, 0, 73, 143], "what_spin–orbit_coupling_would_add_to_that_rise_meV": [4, 1, 0, -33, -59], "charge_+1": {"change_in_formation_energy_meV": [127, 63, 0, 49, 92], "the_same_at_the_conduction_band_meV": [228, 116, 0, -121, -244], "mean_distance_from_Te_to_its_4_nearest_Ga_Å": [2.741, 2.754, 2.766, 2.779, 2.792]}}, "uniaxial_stress_along_[1 1 0]": {"strain_%": [-1.0, 0.0, 1.0], "stress_GPa": [-0.93, 0.0, 0.88], "volume_change_per_unit_strain": 0.56, "band_gap_eV": [0.717, 0.734, 0.653], "rise_of_the_valence_top_beyond_its_mean_slope_meV": [61, 0, 34], "what_spin–orbit_coupling_would_add_to_that_rise_meV": [-27, 0, -6], "charge_+1": {"change_in_formation_energy_meV": [72, 0, 22], "the_same_at_the_conduction_band_meV": [54, 0, -60], "mean_distance_from_Te_to_its_4_nearest_Ga_Å": [2.76, 2.766, 2.772]}}}, "run_times": ["HSE06 relaxation and search for lower states of the perfect supercell, in the DFT code (256 atoms): 101 s on one H100.", "HSE06 relaxation and search for lower states, in the DFT code (256 atoms): 107 s on one H100.", "HSE06 relaxations and searches for lower states under strain of the perfect supercell, in the DFT code, 3 runs (256 atoms): 193 to 376 s each on one H100.", "HSE06 relaxations and searches for lower states under strain, in the DFT code (256 atoms): 781 s on one H100.", "DD-r²SCAN relaxation and search for lower states of the perfect supercell, in the DFT code (256 atoms): 137 s on one H100.", "DD-r²SCAN relaxation and search for lower states, in the DFT code (256 atoms): 126 s on one H100.", "r²SCAN relaxation and search for lower states of the perfect supercell, in the DFT code (256 atoms): 336 s on 32 vCPUs (Intel Xeon).", "r²SCAN relaxation and search for lower states, in the DFT code (256 atoms): 671 s on 32 vCPUs (AMD EPYC 9755)."]}